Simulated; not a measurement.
{"series": "Pairs of a vacancy of N with a defect on a site of N in β-Si3N4, at the charge 0", "what_changes": "the partner", "about": "These values are gathered from the members' own records, and the series may have further members that aren't given here. A pair of members is compared in the methods that have both. The methods disagree on it if two put it in opposite orders, each by more than any stated margin, and it's otherwise too close to tell if one is within that margin. Signs are counted likewise. A percentage is null where the mean size is within the margin. Agreement between methods doesn't show that they're right.", "quantities": [{"quantity": "the relaxation volume, in Å³", "methods_and_checks": ["Plane-wave PAW DFT, from supercells' stresses, with each method on its own lattice. Against measurements, and as a share of their mean size, HSE06 missed the volumes of 12 dopants in Si, Ge, GaAs and diamond by 20% on average, the pressure shifts of 16 levels in Si, Ge, GaAs and InP by 19%, and the traceless dipoles of 6 defects in Si and diamond by 26%, with every clear sign right. Most of those levels' shifts are largely the band's own. No other host was checked, and so no oxide or nitride."], "members": [{"member": "C on a site of N", "HSE06": 0.5, "DD-r²SCAN": 0.7, "r²SCAN": 0.8}, {"member": "O on a site of N", "HSE06": -0.6, "DD-r²SCAN": -0.5, "r²SCAN": -0.4}, {"member": "Si on a site of N", "HSE06": 11.6, "DD-r²SCAN": 11.7, "r²SCAN": 12.0}], "agreement": {"margin": 0.7, "all methods": {"on_each_member's_sign": {"agree": 1, "disagree": 0, "too_close_to_tell": 2}, "on_each_pair's_order": {"agree": 3, "disagree": 0}}, "DD-r²SCAN against HSE06": {"on_each_member's_sign": {"agree": 1, "disagree": 0, "too_close_to_tell": 2}, "on_each_pair's_order": {"agree": 3, "disagree": 0}, "mean_difference": 0.133, "mean_absolute_difference_as_percent_of_the_mean_size": 3.1, "mean_absolute_difference_in_changes_between_members_as_percent_of_their_mean_size": 0.8}, "r²SCAN against HSE06": {"on_each_member's_sign": {"agree": 1, "disagree": 0, "too_close_to_tell": 2}, "on_each_pair's_order": {"agree": 3, "disagree": 0}, "mean_difference": 0.3, "mean_absolute_difference_as_percent_of_the_mean_size": 7.1, "mean_absolute_difference_in_changes_between_members_as_percent_of_their_mean_size": 1.6}}}]}